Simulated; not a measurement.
{"formula": "TlRaVS4", "space_group": "P2_1/m", "property": "orbital make-up of the electronic states", "method": {"name": "r²SCAN+rVV10, with Löwdin's projections of the states", "program": "our DFT code", "known_error": "In our tests on 61 crystals, our DFT code and VASP agreed within 0.05 eV on a centre and 1 point on a share nine times in ten, but another choice of orbitals often changes a share by 10 to 60% of itself, and typically moves a centre by 0.1 eV, or by 0.3 for an early metal's d and 0.7 for a metal's p."}, "notes": ["Our DFT code projects the states on free atoms' orbitals, made orthogonal by Löwdin's method, and our own script averages over energy, so counts and shares are approximate.", "A shell's centre is the mean energy of the middle 80% of its filled states, over all its element's atoms, and its marks are the means around their 10% and 90% points. Its count includes its share of the bonds, so a formally empty shell has one too.", "Energies are from the valence-band top, and states are counted down to −17 eV. A shell may have gaps between its marks, so its centre is a mean and needn't be a level. Weight in a distant band can pull a mark far out, and the centre too.", "The shares of the highest filled and the lowest empty state are means over any states that are degenerate with them. Those within 0.3 eV can differ, since a flatter band nearby can outweigh that state.", "The rest of the states lies in shells that aren't named, such as most elements' outer s, or in no orbital, as between the atoms. Most metals' empty p shells aren't projected on, so their neighbours' counts and shares take in part of that weight.", "The empty d shell of Ra is projected on for the shares, and not for the counts.", "The d shell of Ra is wide enough to take in part of the neighbours' states, so its weight in the filled states can be too high.", "These states are calculated without spin–orbit coupling, which would split Tl 6p.", "The remaining notes are on the crystal's structure and ground state.", "Nearly all the compounds of Ra from which the hull is built are copies of like elements' compounds, so a missing competing phase is likelier than usual.", "The gap in r²SCAN+rVV10 is typically 20 to 30% too narrow, by our tests."], "structure": {"cell": {"a": 6.824, "b": 6.762, "c": 9.002, "beta": 107.73}, "sites": [["Tl", "2e", 0.203, 0.25, 0.4292], ["Ra", "2e", 0.2767, 0.25, 0.9676], ["V", "2e", 0.6794, 0.25, 0.7754], ["S", "2e", 0.8258, 0.25, 0.027], ["S", "2e", 0.8983, 0.25, 0.6505], ["S", "4f", 0.518, 0.0015, 0.2855]], "relaxed_in": "r²SCAN+rVV10", "starting_structure": "a guess, made by putting other elements into another crystal's structure, with its cell estimated from like compounds, by learned potentials and a fit to DFT's volumes"}, "values": {"filled_shells": {"Tl 6s": {"electrons_per_atom": 1.9, "centre_eV": -3.66, "lower_mark_eV": -4.8, "upper_mark_eV": -0.8}, "Tl 6p": {"electrons_per_atom": 0.9, "centre_eV": null, "lower_mark_eV": null, "upper_mark_eV": -1.0}, "V 3d": {"electrons_per_atom": 3.7, "centre_eV": -2.2, "lower_mark_eV": null, "upper_mark_eV": -1.3}, "S 3p": {"electrons_per_atom": 4.7, "centre_eV": -1.71, "lower_mark_eV": -3.1, "upper_mark_eV": -0.4}}, "shares_within_0.3_eV_of_the_valence_band_top_percent": {"S 3p": 92, "Ra 6d": 2, "V 3d": 2, "Tl 6s": 1, "Tl 6p": 1, "the rest": 2}, "shares_within_0.3_eV_of_the_conduction_band_bottom_percent": {"V 3d": 67, "S 3p": 20, "Tl 6p": 4, "Ra 6d": 4, "the rest": 4}, "shares_of_the_highest_filled_state_percent": {"S 3p": 97, "V 3d": 1, "Ra 6d": 1, "the rest": 1}, "shares_of_the_lowest_empty_state_percent": {"V 3d": 69, "S 3p": 16, "Tl 6p": 5, "Ra 6d": 4, "the rest": 5}}, "ground_state": {"method": "r²SCAN+rVV10", "program": "our DFT code", "energy_above_hull_meV_per_atom": 17, "magnetic_order": "none"}, "notes_on_the_results": {"notes": ["Part of Tl 6p lies far down, among the s bands, which pull its lower mark down to −11.9 eV, and can pull its centre too, which comes out at −4.19 eV, so neither is given as a value.", "Part of V 3d lies far down, among the s bands, which pull its lower mark down to −5.6 eV, so that isn't given as a value."]}, "run_times": {"this_property": ["Our DFT code, r²SCAN+rVV10 single point with density of states, 2 runs (14 atoms, 48 k-points, 504-point k-mesh for the density of states): 76 to 96 s each on 16 vCPUs (Intel Xeon).", "Of these, the runs added for the analysis of the shells (methods run: r²SCAN+rVV10) used 26 vCPU-minutes.", "Of these, the runs added for the analysis of the band edges (methods run: r²SCAN+rVV10) used 20 vCPU-minutes.", "A calculation may also rest on runs that weren't added for it."]}}